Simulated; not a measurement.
{"formula": "Cr4P3", "space_group": "C2/m", "property": "plasma frequency and Fermi velocity", "method": {"name": "r²SCAN", "program": "The DFT code and BoltzTraP2 26.3.1", "known_error": "In our tests on 28 metals, its plasma frequencies missed the measured ones by 13% in the median and were mostly too high, most of all in the magnets Fe and FeSn, at 1.7 and 2.6 times the measured."}, "notes": ["BoltzTraP2 interpolated the bands from 1092 irreducible k-points. The sums over the Fermi surface are at 300 K, without spin–orbit coupling. The plasma frequency is Drude's, unscreened. All electrons are taken to have one mean free path λ, which isn't calculated. Correlations that make electrons heavier are left out.", "These are the figures of the magnetic order that is given, and can change much with that order.", "The remaining notes are on the crystal's structure and ground state.", "r²SCAN can give a metal moments that are too large, or that the real one lacks, and can choose the wrong order.", "r²SCAN's large moments on Cr made several metals' volumes over 5% too large in our tests."], "caution": "The crystal's structure or ground state is in some doubt; see the notes after the results.", "structure": {"cell": {"a": 12.758, "b": 3.486, "c": 8.844, "beta": 100.48}, "sites": [["Cr", "2a", 0, 0, 0], ["Cr", "2c", 0, 0, 0.5], ["Cr", "4i", 0.2215, 0, 0.1677], ["Cr", "4i", 0.3462, 0, 0.5622], ["Cr", "4i", 0.4339, 0, 0.2716], ["P", "4i", 0.064, 0, 0.2731], ["P", "4i", 0.1777, 0, 0.6453], ["P", "4i", 0.3621, 0, 0.0064]], "relaxed_in": "r²SCAN", "starting_structure": "a guess, made by putting other elements into another crystal's structure, and relaxing or resizing it with learned potentials"}, "values": {"plasma_frequency_eV": 1.39, "rms_fermi_velocity_1e5_m_per_s": 1.51, "resistivity_times_mean_free_path_1e-16_ohm_m2": 42.3, "lowest_plasma_frequency_eV": 1.32, "highest_plasma_frequency_eV": 1.52, "resistivity_times_mean_free_path_along_best_axis_1e-16_ohm_m2": 37.0, "resistivity_times_mean_free_path_along_worst_axis_1e-16_ohm_m2": 47.2}, "ground_state": {"method": "r²SCAN", "program": "dft", "energy_above_hull_meV_per_atom": 0, "magnetic_order": "antiferromagnetic"}, "notes_on_the_results": {"notes": ["The plasma frequency is 1.52 eV at 9° from the normal to the ab plane, 1.33 along b and 1.32 at 9° from a, with a root mean square of 1.39. On their own k-mesh, these sums have 0.45 states per eV and atom at the Fermi level.", "The resistivity times λ is 37.0 × 10⁻¹⁶ Ω m² at 13° from the normal to the ab plane, 44.1 along b and 47.2 at 13° from a, with a harmonic mean of 42.3.", "The remaining notes are on the crystal's structure and ground state.", "Learned potentials relaxed some other structures of this formula and put them higher, and DFT didn't calculate them, so one may still be lower."]}, "run_times": {"this_property": ["r²SCAN single point with band energies, 10 runs (28 atoms, 240 k-points, spin-polarised): from 72 s (bands at 59 k-points) to 6.8 min (bands at 364 k-points) on 16 vCPUs, summing to 29 min.", "BoltzTraP2, band interpolation and Boltzmann transport, 4 runs (28 atoms, 20 bands): from 5 s (59 irreducible k-points) to 12 s (1,092 irreducible k-points) on 4 vCPUs (AMD EPYC), summing to 29 s.", "Together these used 7.8 vCPU-hours."]}}